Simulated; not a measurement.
{"formula": "Zr5GaBi3", "space_group": "P6_3/mcm", "property": "Bader charges", "method": {"name": "r²SCAN, with Bader's analysis of the density", "program": "our DFT code", "known_error": "In our tests on over 100 crystals, our DFT code's and VASP's mean charges of an element differed by 0.01 e in the median, and by about 0.3 e at most, in perchlorates, where our DFT code's match a calculation with all the electrons."}, "notes": ["Sites are numbered by element in the order of the structure's list, and are given only where an element's atoms differ by 0.05 e or more.", "A Bader charge is not an oxidation state: in a salt it's usually smaller, and in an alloy it also counts how the atoms share the space.", "Our own script averages the atoms' charges, and gives any maximum of the density on a bond between two like atoms of a non-metal or metalloid to those atoms.", "Electrons between the atoms, as in an electride, count as an atom's unless the density has a maximum there.", "The values leave out spin–orbit coupling."], "values": {"mean_charges_e": {"Zr": 1.09, "Ga": -1.25, "Bi": -1.41}, "charges_of_unlike_sites_e": {"Zr1": 0.88, "Zr2": 1.23}, "mean_basin_volumes_Å3": {"Zr": 17.3, "Ga": 21.4, "Bi": 30.9}}, "structure": {"cell": {"a": 8.836, "c": 5.932}, "sites": [["Zr", "4d", "1/3", "2/3", 0], ["Zr", "6g", 0.2628, 0, 0.25], ["Ga", "2b", 0, 0, 0], ["Bi", "6g", 0.6102, 0, 0.25]], "relaxed_in": "r²SCAN", "starting_structure": "a guess, made by putting other elements into another crystal's structure, and relaxing or resizing it with learned potentials"}, "ground_state": {"method": "r²SCAN", "program": "our DFT code", "energy_above_hull_meV_per_atom": 0, "magnetic_order": "none"}, "notes_on_the_results": {"notes": ["The remaining notes are on the crystal's structure and ground state.", "Spin–orbit coupling takes the ground state's density of states at the Fermi level from 0.40 to 0.32 per eV per atom."]}, "run_times": {"this_property": ["Our DFT code, r²SCAN single point with Bader charges (18 atoms, 324 k-points): 18 s on 16 vCPUs (AMD EPYC)."]}}